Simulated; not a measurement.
{"formula": "FrCuThS3", "space_group": "Cmcm", "property": "relaxed structure and formation energy", "method": {"name": "r²SCAN+rVV10", "program": "our DFT code", "known_error": "On compounds with a large volume per atom in our tests, it missed measured formation enthalpies by 0.06 eV per atom and volumes by 1.7% on average."}, "notes": ["A learned potential took the relaxation's first steps, and DFT finished it. No distortion of lower symmetry was looked for, except any that an order of spins or orbitals brings, so the crystal may be unstable against one.", "The values with spin–orbit coupling rest on a further run, with no atom moved. All the others leave it out. In our tests on ThN and ThTe, the coupling raised the formation energy by 0.01 eV per atom in our DFT code, but by 0.06 and 0.03 in VASP.", "The hull is built from a list of measured and predicted phases of these elements, in the same method. Most of those were relaxed by a learned potential and then loosely by DFT, which in a few left the potential's cell as it was.", "A label such as S1 counts that element's sites, in the structure's order.", "Our list of phases has no other structure of this formula, so none was compared.", "Nearly all the compounds of Fr from which the hull is built are copies of like elements' compounds, so a missing competing phase is likelier than usual.", "r²SCAN+rVV10 puts Cu's and Ag's filled d levels too high, so such a compound's gap is typically 0.6 to 1.1 eV too narrow, and can close."], "values": {"formation_energy_eV_per_atom": -1.689, "energy_above_hull_meV_per_atom": 0, "band_gap_eV": 2.21, "gap_is_direct": false, "least_direct_gap_eV": 2.22, "density_g_per_cm3": 6.08, "volume_Å3_per_atom": 28.01, "magnetic_order": "none", "formation_energy_with_spin_orbit_eV_per_atom": -1.688, "band_gap_with_spin_orbit_eV": 2.2, "least_direct_gap_with_spin_orbit_eV": 2.21, "dimensions_of_bonding": 3, "is_polar": false, "nearest_neighbours_Å": {"Cu–S": 2.32, "Th–S": 2.76, "Fr–S": 3.57}, "neighbours": {"Fr": "8 S (2 at 3.57, 4 at 3.63 and 2 at 3.86 Å)", "Cu": "4 S (2 at 2.32 and 2 at 2.44 Å) and 4 Th at 3.39 Å [CuS₄ tetrahedron, angles 107 to 116°]", "Th": "6 S (2 at 2.76 and 4 at 2.79 Å) and 4 Cu at 3.39 Å [ThS₆ octahedron, angles 85 to 95°]", "S1": "2 Cu at 2.44 Å (114° apart), 2 Th at 2.76 Å and 2 Fr at 3.57 Å", "S2": "1 Cu at 2.32 Å, 2 Th at 2.79 Å and 3 Fr (2 at 3.63 and 1 at 3.86 Å)"}, "lowest_mixture_of_other_formulas": [{"formula": "Fr2Th2S5", "space_group": "Cmce", "share_of_atoms": 0.545, "formation_energy_eV_per_atom": -2.051, "structure_is_by_analogy": true}, {"formula": "FrCu2S2", "space_group": "I4/mmm", "share_of_atoms": 0.227, "formation_energy_eV_per_atom": -0.689, "structure_is_by_analogy": true}, {"formula": "Cu2Th3S7", "space_group": "P6_3", "share_of_atoms": 0.182, "formation_energy_eV_per_atom": -1.838, "structure_is_by_analogy": true}, {"formula": "Cu", "share_of_atoms": 0.045}], "energy_above_that_mixture_meV_per_atom": -80}, "structure": {"cell": {"a": 4.1, "b": 15.488, "c": 10.586}, "sites": [["Fr", "4c", 0, 0.2602, 0.25], ["Cu", "4c", 0, 0.5346, 0.25], ["Th", "4a", 0, 0, 0], ["S", "4c", 0, 0.9486, 0.25], ["S", "8f", 0, 0.386, 0.5644]], "relaxed_in": "r²SCAN+rVV10", "before_relaxation": {"source": "a guess, made by putting other elements into another crystal's structure, with its cell estimated from like compounds, by learned potentials and a fit to DFT's volumes", "space_group": "Cmcm", "cell": {"a": 4.157, "b": 15.559, "c": 10.718}, "sites": [["Fr", "4c", 0, 0.2564, 0.25], ["Cu", "4c", 0, 0.5326, 0.25], ["Th", "4a", 0, 0, 0], ["S", "4c", 0, 0.9466, 0.25], ["S", "8f", 0, 0.3865, 0.5654]]}}, "notes_on_the_results": {"notes": ["Through its 4 S, Cu shares edges with 4 Th, and corners with 2 Cu (Cu–S–Cu 114°). Through its 6 S, Th shares edges with 4 Cu and 2 Th, and corners with 2 Th (Th–S–Th 147°). That count leaves out Fr.", "The formation energy is relative to bcc Fr (a calculated form, as the solid has never been made), fcc Cu, fcc Th and orthorhombic S₈.", "The relaxed crystal is itself among the listed phases, one built by analogy with a form of CsCeCuS₃.", "Francium and thorium have no stable isotopes, so this crystal is radioactive.", "No moments survive from a start with parallel spins.", "The band gap is indirect, from a point near k = (0, 0.92, 0.25) to the zone-boundary point k = (0, 1, 0). At their nearest, the two edges' k-points lie 0.15 Å⁻¹ apart. The least direct gap lies at the zone-boundary point k = (0, 1, 0). Here k is in the reciprocal axes of the conventional cell."]}, "run_times": {"relaxation_and_ground_state": ["The learned potential PET-MAD, first guess at the structure, which DFT may not use (12 atoms): 20 s on 4 vCPUs (Intel Xeon).", "Our DFT code, r²SCAN+rVV10 single point, 3 runs (12 atoms): from 51 s (120 k-points) to 65 s (48 k-points, spin-polarised) on 4 vCPUs (Intel Xeon), summing to 2.8 min.", "Our DFT code, r²SCAN+rVV10 relaxation (12 atoms, 48 k-points, 8 steps): 2.4 min on 16 vCPUs (Intel Xeon).", "Our DFT code, r²SCAN+rVV10 single point with band energies (12 atoms, 48 k-points, bands at 53 k-points): 19 s on 16 vCPUs (Intel Xeon).", "Our DFT code, r²SCAN+rVV10 single point with band energies (12 atoms, 48 k-points, bands at 15 k-points): 71 s on 4 vCPUs (Intel Xeon).", "Our DFT code, r²SCAN+rVV10+SOC single point with band energies (12 atoms, 24 k-points, bands at 10 k-points): 1.9 min on 16 vCPUs (Intel Xeon).", "Together these used 92 vCPU-minutes."]}}